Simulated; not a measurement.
{"series": "XPS lines: one dangling bond's passivants (at H105, a dangling bond on As, backed by one As, one Ga and one In) in a stack of Al₂O₃ on As-terminated In₀.₅Ga₀.₅As(001), by the passivant", "what_changes": "the passivant. The atom with the hole differs too, as each member says", "about": "These values are gathered from the members' own records, and the series may have further members that aren't given here. A pair of members is compared in the methods that have both. The methods disagree on it if two put it in opposite orders, each by more than any stated margin, and it's otherwise too close to tell if one is within that margin. Signs are counted likewise. A percentage is null where the mean size is within the margin. Agreement between methods doesn't show that they're right.", "quantities": [{"quantity": "the change that the defect makes in an atom's As 3d binding energy, in eV, with the defect in charge 0", "methods_and_checks": ["XPS binding energies by ΔSCF in VASP 6.6.1, with plane waves to 420 eV and PAW potentials, in the screened hybrid HSE06, the meta-GGA r²SCAN and the GGA PBEsol, each self-consistent. A binding energy is the total energy with one core electron taken from one atom, less the ground state's, with the atoms held. The valence electrons relax about the hole. The hole is spherical and has no spin, and the other core electrons are frozen, so there are no multiplets, spin–orbit splittings, satellites or widths. The structures were relaxed beforehand in our DFT code's HSE06. The runs have the one k-point (¼, ¼, ¼). The electron leaves the cell, and the hole's periodic images are removed by this study's own solution of Komsa and Pasquarello's model, with the layers' calculated optical permittivities. That leaves a lone hole at its nearest interface, with the thick layer on each side going on for ever, and with any layer of under 8.5 Å between them as it is. No layer has free carriers. The defect has the lowest form that a search found near its site, from starts that were built by rule or proposed by learned potentials. It's named as it was built, and its bonds show what it became. Only a few of the added and near atoms have a hole. Most near ones were picked for a bond to an added atom or for the largest change of their potential in our DFT code, so they aren't typical. Each charge has the spin that a search for lower electronic states found in our DFT code, and keeps it with the hole. Of the charges that stayed at the defect, those given are up to three that HSE06 has lowest as the Fermi level crosses the gap of In₀.₅Ga₀.₅As, with the one at its top, and the neutral one of a bare O vacancy. None under −4 was tried, and those over +4 only for some impurities and added protons. The defect's own images are removed by that model too, with static permittivities, and its cell is lined up with the clean stack at the far atoms. Each binding energy is calculated as a difference from the same line in a gas. A shift uses no measured value. The valence edge of In₀.₅Ga₀.₅As is its bulk's, at the layer's middle in the clean stack, in each functional's own bands, and a crystal's includes spin–orbit coupling. Its distance from this cell's last filled level is our DFT code's, with r²SCAN's for PBEsol. A measurement from the Fermi level is higher by that level's height over the edge. Against measurements, this study's HSE06 values (r²SCAN's at metals) were off on average by 0.32 eV (28.4%) in 55 shifts of atoms at interfaces or defects (with the right sign in 50 of the 51 of 0.3 eV or more), 0.33 eV (12.1%) in 16 shifts between layers (with the right sign in 16 of the 16 of 0.3 eV or more) and 0.42 eV (42% of a typical shift of 1 eV) in 38 lines counted from another element's or from a metal's Fermi level. Our marks are 25% with nine right signs in ten for each of the first two groups, and 0.5 eV for the third. By those, the first misses. Without GeO₂'s values, whose miss led us to change Ge's PAW file, the first group was 0.29 eV (26.6%) off, and the first misses. 49 more measured values have no calculated one. A measured peak's assignment to a bonding is itself often inferred, and some were measured on another shell, as Ga's and Ge's 3d. Of the shifts in the first two groups, As's 2 were 0.53 eV (54%) off. As a test of the frozen core, HSE06's shifts between gas molecules were set against all-electron ΔSCF in PySCF: As 3d was, in one shift, 0.16 eV (4%) too large. Each value is one atom's, in one small model, and atoms of one bonding differ by a few tenths of an eV in a glass. The core is frozen but for the hole."], "members": [{"member": "a dangling bond on As, backed by one As, one Ga and one In, with O in place of the As (built at H105 and As99), 1.5 Å into the In₀.₅Ga₀.₅As from interface 1: As104, bonded to the added O, with bonds to one Ga, one In and one O", "HSE06": 0.25, "r²SCAN": 0.29, "PBEsol": 0.28}, {"member": "a dangling bond on As, backed by one As, one Ga and one In, with S in place of the As (built at H105 and As99), 1.3 Å into the In₀.₅Ga₀.₅As from interface 1: As104, bonded to the added S, with bonds to one Ga, one In and one S", "HSE06": 0.38, "r²SCAN": 0.35, "PBEsol": 0.3}], "agreement": {"margin": 0.1, "all methods": {"on_each_member's_sign": {"agree": 2, "disagree": 0}, "on_each_pair's_order": {"agree": 0, "disagree": 0, "too_close_to_tell": 1}}, "r²SCAN against HSE06": {"on_each_member's_sign": {"agree": 2, "disagree": 0}, "on_each_pair's_order": {"agree": 0, "disagree": 0, "too_close_to_tell": 1}, "mean_difference": 0.005, "mean_absolute_difference_as_percent_of_the_mean_size": 11.1, "mean_absolute_difference_in_changes_between_members_as_percent_of_their_mean_size": 53.8}, "PBEsol against HSE06": {"on_each_member's_sign": {"agree": 2, "disagree": 0}, "on_each_pair's_order": {"agree": 0, "disagree": 0, "too_close_to_tell": 1}, "mean_difference": -0.025, "mean_absolute_difference_as_percent_of_the_mean_size": 17.5, "mean_absolute_difference_in_changes_between_members_as_percent_of_their_mean_size": 84.6}}}, {"quantity": "the change that the defect makes in an atom's Ga 2p binding energy, in eV, with the defect in charge 0", "methods_and_checks": ["XPS binding energies by ΔSCF in VASP 6.6.1, with plane waves to 420 eV and PAW potentials, in the screened hybrid HSE06, the meta-GGA r²SCAN and the GGA PBEsol, each self-consistent. A binding energy is the total energy with one core electron taken from one atom, less the ground state's, with the atoms held. The valence electrons relax about the hole. The hole is spherical and has no spin, and the other core electrons are frozen, so there are no multiplets, spin–orbit splittings, satellites or widths. The structures were relaxed beforehand in our DFT code's HSE06. The runs have the one k-point (¼, ¼, ¼). The electron leaves the cell, and the hole's periodic images are removed by this study's own solution of Komsa and Pasquarello's model, with the layers' calculated optical permittivities. That leaves a lone hole at its nearest interface, with the thick layer on each side going on for ever, and with any layer of under 8.5 Å between them as it is. No layer has free carriers. The defect has the lowest form that a search found near its site, from starts that were built by rule or proposed by learned potentials. It's named as it was built, and its bonds show what it became. Only a few of the added and near atoms have a hole. Most near ones were picked for a bond to an added atom or for the largest change of their potential in our DFT code, so they aren't typical. Each charge has the spin that a search for lower electronic states found in our DFT code, and keeps it with the hole. Of the charges that stayed at the defect, those given are up to three that HSE06 has lowest as the Fermi level crosses the gap of In₀.₅Ga₀.₅As, with the one at its top, and the neutral one of a bare O vacancy. None under −4 was tried, and those over +4 only for some impurities and added protons. The defect's own images are removed by that model too, with static permittivities, and its cell is lined up with the clean stack at the far atoms. Each binding energy is calculated as a difference from the same line in a gas. A shift uses no measured value. The valence edge of In₀.₅Ga₀.₅As is its bulk's, at the layer's middle in the clean stack, in each functional's own bands, and a crystal's includes spin–orbit coupling. Its distance from this cell's last filled level is our DFT code's, with r²SCAN's for PBEsol. A measurement from the Fermi level is higher by that level's height over the edge. Against measurements, this study's HSE06 values (r²SCAN's at metals) were off on average by 0.32 eV (28.4%) in 55 shifts of atoms at interfaces or defects (with the right sign in 50 of the 51 of 0.3 eV or more), 0.33 eV (12.1%) in 16 shifts between layers (with the right sign in 16 of the 16 of 0.3 eV or more) and 0.42 eV (42% of a typical shift of 1 eV) in 38 lines counted from another element's or from a metal's Fermi level. Our marks are 25% with nine right signs in ten for each of the first two groups, and 0.5 eV for the third. By those, the first misses. Without GeO₂'s values, whose miss led us to change Ge's PAW file, the first group was 0.29 eV (26.6%) off, and the first misses. 49 more measured values have no calculated one. A measured peak's assignment to a bonding is itself often inferred, and some were measured on another shell, as Ga's and Ge's 3d. Of the shifts in the first two groups, Ga's 6 were 0.39 eV (55%) off, too small. As a test of the frozen core, HSE06's shifts between gas molecules were set against all-electron ΔSCF in PySCF: Ga 2p was, on average over 2 shifts, 0.08 eV (5%) too large. Each value is one atom's, in one small model, and atoms of one bonding differ by a few tenths of an eV in a glass. The core is frozen but for the hole."], "members": [{"member": "a dangling bond on As, backed by one As, one Ga and one In, with O in place of the As (built at H105 and As99), 1.5 Å into the In₀.₅Ga₀.₅As from interface 1: Ga92, 3.5 Å from the defect's centre, with bonds to three As", "HSE06": 0.31, "r²SCAN": 0.27, "PBEsol": 0.23}, {"member": "a dangling bond on As, backed by one As, one Ga and one In, with S in place of the As (built at H105 and As99), 1.3 Å into the In₀.₅Ga₀.₅As from interface 1: Ga92, bonded to the added S, with bonds to three As and one S", "HSE06": 0.13, "r²SCAN": 0.11, "PBEsol": 0.09}], "agreement": {"margin": 0.1, "all methods": {"on_each_member's_sign": {"agree": 1, "disagree": 0, "too_close_to_tell": 1}, "on_each_pair's_order": {"agree": 1, "disagree": 0}}, "r²SCAN against HSE06": {"on_each_member's_sign": {"agree": 2, "disagree": 0}, "on_each_pair's_order": {"agree": 1, "disagree": 0}, "mean_difference": -0.03, "mean_absolute_difference_as_percent_of_the_mean_size": 13.6, "mean_absolute_difference_in_changes_between_members_as_percent_of_their_mean_size": 11.1}, "PBEsol against HSE06": {"on_each_member's_sign": {"agree": 1, "disagree": 0, "too_close_to_tell": 1}, "on_each_pair's_order": {"agree": 1, "disagree": 0}, "mean_difference": -0.06, "mean_absolute_difference_as_percent_of_the_mean_size": 27.3, "mean_absolute_difference_in_changes_between_members_as_percent_of_their_mean_size": 22.2}}}, {"quantity": "the change that the defect makes in an atom's As 3d binding energy, in eV, with the defect in charge −2", "methods_and_checks": ["XPS binding energies by ΔSCF in VASP 6.6.1, with plane waves to 420 eV and PAW potentials, in the screened hybrid HSE06, the meta-GGA r²SCAN and the GGA PBEsol, each self-consistent. A binding energy is the total energy with one core electron taken from one atom, less the ground state's, with the atoms held. The valence electrons relax about the hole. The hole is spherical and has no spin, and the other core electrons are frozen, so there are no multiplets, spin–orbit splittings, satellites or widths. The structures were relaxed beforehand in our DFT code's HSE06. The runs have the one k-point (¼, ¼, ¼). The electron leaves the cell, and the hole's periodic images are removed by this study's own solution of Komsa and Pasquarello's model, with the layers' calculated optical permittivities. That leaves a lone hole at its nearest interface, with the thick layer on each side going on for ever, and with any layer of under 8.5 Å between them as it is. No layer has free carriers. The defect has the lowest form that a search found near its site, from starts that were built by rule or proposed by learned potentials. It's named as it was built, and its bonds show what it became. Only a few of the added and near atoms have a hole. Most near ones were picked for a bond to an added atom or for the largest change of their potential in our DFT code, so they aren't typical. Each charge has the spin that a search for lower electronic states found in our DFT code, and keeps it with the hole. Of the charges that stayed at the defect, those given are up to three that HSE06 has lowest as the Fermi level crosses the gap of In₀.₅Ga₀.₅As, with the one at its top, and the neutral one of a bare O vacancy. None under −4 was tried, and those over +4 only for some impurities and added protons. The defect's own images are removed by that model too, with static permittivities, and its cell is lined up with the clean stack at the far atoms. Each binding energy is calculated as a difference from the same line in a gas. A shift uses no measured value. The valence edge of In₀.₅Ga₀.₅As is its bulk's, at the layer's middle in the clean stack, in each functional's own bands, and a crystal's includes spin–orbit coupling. Its distance from this cell's last filled level is our DFT code's, with r²SCAN's for PBEsol. A measurement from the Fermi level is higher by that level's height over the edge. Against measurements, this study's HSE06 values (r²SCAN's at metals) were off on average by 0.32 eV (28.4%) in 55 shifts of atoms at interfaces or defects (with the right sign in 50 of the 51 of 0.3 eV or more), 0.33 eV (12.1%) in 16 shifts between layers (with the right sign in 16 of the 16 of 0.3 eV or more) and 0.42 eV (42% of a typical shift of 1 eV) in 38 lines counted from another element's or from a metal's Fermi level. Our marks are 25% with nine right signs in ten for each of the first two groups, and 0.5 eV for the third. By those, the first misses. Without GeO₂'s values, whose miss led us to change Ge's PAW file, the first group was 0.29 eV (26.6%) off, and the first misses. 49 more measured values have no calculated one. A measured peak's assignment to a bonding is itself often inferred, and some were measured on another shell, as Ga's and Ge's 3d. Of the shifts in the first two groups, As's 2 were 0.53 eV (54%) off. As a test of the frozen core, HSE06's shifts between gas molecules were set against all-electron ΔSCF in PySCF: As 3d was, in one shift, 0.16 eV (4%) too large. Each value is one atom's, in one small model, and atoms of one bonding differ by a few tenths of an eV in a glass. The core is frozen but for the hole."], "members": [{"member": "a dangling bond on As, backed by one As, one Ga and one In, with O in place of the As (built at H105 and As99), 1.6 Å into the In₀.₅Ga₀.₅As from interface 1: As104, 4.2 Å from the defect's centre, with bonds to one Al, one Ga and one In", "note": "With the defect in charge −2, 6 bonds beyond the defect's own atoms have formed or broken, so the changes include a rearrangement of the stack."}, {"member": "a dangling bond on As, backed by one As, one Ga and one In, with S in place of the As (built at H105 and As99), 1.0 Å into the In₀.₅Ga₀.₅As from interface 1: As104, 4.2 Å from the defect's centre, with bonds to one Al, one Ga and one In", "note": "With the defect in charge −2, 6 bonds beyond the defect's own atoms have formed or broken, so the changes include a rearrangement of the stack.", "PBEsol": -1.0}]}, {"quantity": "the change that the defect makes in an atom's Ga 2p binding energy, in eV, with the defect in charge −2", "methods_and_checks": ["XPS binding energies by ΔSCF in VASP 6.6.1, with plane waves to 420 eV and PAW potentials, in the screened hybrid HSE06, the meta-GGA r²SCAN and the GGA PBEsol, each self-consistent. A binding energy is the total energy with one core electron taken from one atom, less the ground state's, with the atoms held. The valence electrons relax about the hole. The hole is spherical and has no spin, and the other core electrons are frozen, so there are no multiplets, spin–orbit splittings, satellites or widths. The structures were relaxed beforehand in our DFT code's HSE06. The runs have the one k-point (¼, ¼, ¼). The electron leaves the cell, and the hole's periodic images are removed by this study's own solution of Komsa and Pasquarello's model, with the layers' calculated optical permittivities. That leaves a lone hole at its nearest interface, with the thick layer on each side going on for ever, and with any layer of under 8.5 Å between them as it is. No layer has free carriers. The defect has the lowest form that a search found near its site, from starts that were built by rule or proposed by learned potentials. It's named as it was built, and its bonds show what it became. Only a few of the added and near atoms have a hole. Most near ones were picked for a bond to an added atom or for the largest change of their potential in our DFT code, so they aren't typical. Each charge has the spin that a search for lower electronic states found in our DFT code, and keeps it with the hole. Of the charges that stayed at the defect, those given are up to three that HSE06 has lowest as the Fermi level crosses the gap of In₀.₅Ga₀.₅As, with the one at its top, and the neutral one of a bare O vacancy. None under −4 was tried, and those over +4 only for some impurities and added protons. The defect's own images are removed by that model too, with static permittivities, and its cell is lined up with the clean stack at the far atoms. Each binding energy is calculated as a difference from the same line in a gas. A shift uses no measured value. The valence edge of In₀.₅Ga₀.₅As is its bulk's, at the layer's middle in the clean stack, in each functional's own bands, and a crystal's includes spin–orbit coupling. Its distance from this cell's last filled level is our DFT code's, with r²SCAN's for PBEsol. A measurement from the Fermi level is higher by that level's height over the edge. Against measurements, this study's HSE06 values (r²SCAN's at metals) were off on average by 0.32 eV (28.4%) in 55 shifts of atoms at interfaces or defects (with the right sign in 50 of the 51 of 0.3 eV or more), 0.33 eV (12.1%) in 16 shifts between layers (with the right sign in 16 of the 16 of 0.3 eV or more) and 0.42 eV (42% of a typical shift of 1 eV) in 38 lines counted from another element's or from a metal's Fermi level. Our marks are 25% with nine right signs in ten for each of the first two groups, and 0.5 eV for the third. By those, the first misses. Without GeO₂'s values, whose miss led us to change Ge's PAW file, the first group was 0.29 eV (26.6%) off, and the first misses. 49 more measured values have no calculated one. A measured peak's assignment to a bonding is itself often inferred, and some were measured on another shell, as Ga's and Ge's 3d. Of the shifts in the first two groups, Ga's 6 were 0.39 eV (55%) off, too small. As a test of the frozen core, HSE06's shifts between gas molecules were set against all-electron ΔSCF in PySCF: Ga 2p was, on average over 2 shifts, 0.08 eV (5%) too large. Each value is one atom's, in one small model, and atoms of one bonding differ by a few tenths of an eV in a glass. The core is frozen but for the hole."], "members": [{"member": "a dangling bond on As, backed by one As, one Ga and one In, with O in place of the As (built at H105 and As99), 1.6 Å into the In₀.₅Ga₀.₅As from interface 1: Ga92, bonded to the added O, with bonds to three As and one O", "note": "With the defect in charge −2, 6 bonds beyond the defect's own atoms have formed or broken, so the changes include a rearrangement of the stack.", "PBEsol": -0.7}, {"member": "a dangling bond on As, backed by one As, one Ga and one In, with S in place of the As (built at H105 and As99), 1.0 Å into the In₀.₅Ga₀.₅As from interface 1: Ga92, bonded to the added S, with bonds to three As and one S", "note": "With the defect in charge −2, 6 bonds beyond the defect's own atoms have formed or broken, so the changes include a rearrangement of the stack.", "HSE06": -0.6}]}]}